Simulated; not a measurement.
{"property": "nucleation of a metal on a surface: a small cluster, flat against heaped", "metal": "Cu", "atoms": 6, "substrate": "monolayer 1T-PtSe₂", "series": ["Cu clusters on monolayer 1T-PtSe₂, by the number of atoms", "Clusters of 6 atoms on monolayer 1T-PtSe₂, by the metal", "Clusters of 6 Cu atoms, by the substrate"], "slab": "It's one free-standing layer. Its cell has 48 atoms.", "method": "Plane-wave PAW DFT, with a dipole correction, a 2×2 k-mesh and 0.03 eV of Gaussian smearing, from which the energies are extrapolated to none. r²SCAN+rVV10 (cutoff 570 eV) chose the structures. PBEsol (420 eV) and rev-vdW-DF2 (420 eV) relaxed those again wherever they give a value, with no wider search. Each of these has its own lattice constant. HSE06+D3(BJ) (420 eV) gives single points on r²SCAN+rVV10's structures. In the DFT code each final energy had a search for lower electronic states with collinear spins, which doesn't try every magnetic order. There is no spin–orbit, zero-point or thermal term, and no vibrations were calculated. The free atom is in each method's lowest state, which needn't be the real atom's.", "search": "The learned potentials PET-MAD-S v1.6.0 and PET-OMat-S v1.0.0 (with D3) and a third one relaxed 510 random, grown and altered starts, and any that split or came within 4.3 Å of its periodic image was dropped. r²SCAN+rVV10 at 450 eV on a 1×1 k-mesh shifted off Γ began to relax 21 of their low structures, and went on with 8, of which 4 had the full settings. A potential also chose some of the relaxations' steps, but every structure here ends on DFT's own forces (at most 0.06 eV/Å, or 0.08 in the other relaxed methods).", "definitions": "A cluster is heaped if an atom sits on top of others, or stands over 1.2 Å above one and clearly further from the slab, so an upright one counts. Any other is called flat, and can be tilted, puckered or even three-dimensional. Either may be a saddle. One under which a bond of the slab has parted counts apart, as reacted. Reactions, alloying and defects weren't searched for. But for their difference, the energies are of the lower of flat and heaped, and a positive binding is a gain.", "known_errors": "This method missed our own marks against measurements. In r²SCAN+rVV10, dimers' binding on metals had a median error of 47% (0.09 eV; always guessing the measured median gives 34%), too strong in 6 of 14, with the right sign in 10 of 11 changes over 0.1 eV. Lone atoms' binding, nearly all on metals, had a median error of 26% (0.53 eV; always guessing the measured median gives 15%), too strong in 21 of 26, with the right sign in 48 of 62 changes over 0.1 eV. Whether the flat cluster of six is the lower gave the observed wetting in 50 of 59 pairs, and wrongly said 'wets' in 9 and 'does not wet' in 0, while guessing that metals alone are wetted gets 50. No nitride, silica or passivated face was among these. A search of twice the effort from another seed, on 25 random pairs of this sort, ended over 0.1 eV lower for 8 of 129 structures and as much higher for 1 (by at most 1.2 eV, or 11% of that one's binding against free atoms). It found 6 forms that the first hadn't, and missed 3. With a denser mesh (and a metal one layer thicker) or a wider sheet, the binding per atom of 12 clusters of four against free atoms moved by at most 0.09 eV (2%). Heaped less flat moved by at most 0.11 eV (10% of its mean size), but for one case whose new search missed the lowest heap, by 2.0 eV.", "doubts": ["Some of these results are doubtful; see the notes after them."], "energies_eV": {"heaped less flat, for the whole cluster (positive if flat is lower)": {"r²SCAN+rVV10": 0.06, "PBEsol": 0.1, "rev-vdW-DF2": 0.08, "HSE06+D3(BJ)": -0.01}, "binding per atom, against lone adatoms": {"r²SCAN+rVV10": 0.64, "PBEsol": 0.64, "rev-vdW-DF2": 0.61, "HSE06+D3(BJ)": 0.62}, "binding of the last atom, against a lone adatom": {"r²SCAN+rVV10": 1.18, "PBEsol": 1.22, "rev-vdW-DF2": 1.08}, "energy per atom over the bulk metal": {"r²SCAN+rVV10": 1.36, "PBEsol": 1.27, "rev-vdW-DF2": 1.17}, "binding per atom, against free atoms": {"r²SCAN+rVV10": 2.77, "PBEsol": 2.8, "rev-vdW-DF2": 2.43, "HSE06+D3(BJ)": 2.38}, "binding against two clusters, of 4 and 2 atoms": {"r²SCAN+rVV10": 1.91, "PBEsol": 1.94, "rev-vdW-DF2": 1.75, "HSE06+D3(BJ)": 1.73}, "binding against two clusters, of 3 and 3 atoms": {"r²SCAN+rVV10": 2.16, "PBEsol": 2.23, "rev-vdW-DF2": 1.89}}, "agreement_on_the_sign": {"heaped less flat, for the whole cluster (positive if flat is lower)": "too close to tell, as a value is within 0.05 eV of zero", "binding per atom, against lone adatoms": "all 4 methods agree"}, "structures_in_r²SCAN+rVV10": {"surface_cell_ang": [[14.74, 0.0], [7.37, 12.76]], "flat": {"shape": "planar", "raised_atoms": 0, "distances_between_neighbours_ang": [2.34, 2.37, 2.37, 2.37, 2.37, 2.38, 2.38, 2.38, 2.38], "each_atom's_nearest_in_the_slab_ang": ["Se 2.34", "Se 2.41", "Se 2.40", "Se 2.34", "Se 2.40", "Se 2.34"], "heights_over_the_clean_slab's_highest_atom_but_H_ang": [1.63, 2.27, 2.29, 1.6, 2.29, 1.87], "largest_move_of_a_slab_atom_but_H_ang": 0.07, "bader_charge_e": 0.67, "atoms'_Hirshfeld_moments_muB": [0.0, 0.0, 0.0, 0.0, 0.0, 0.0], "moment_of_the_cell_muB": 0.0, "highest_filled_and_lowest_empty_level_on_the_mesh_from_the_vacuum_eV": [-5.01, -4.56], "binding_within_the_cluster_lifted_off_and_frozen_eV": 12.12, "binding_of_that_frozen_cluster_to_the_slab_eV": 4.51, "distance_to_its_periodic_image_ang": 10.1, "atoms_from_its_middle_ang": ["Cu 0.00 -2.64 -0.36", "Cu -1.20 -0.69 0.28", "Cu -0.01 1.35 0.30", "Cu -2.28 1.32 -0.39", "Cu 1.16 -0.68 0.30", "Cu 2.33 1.34 -0.12"], "nearest_slab_atoms_ang": ["Se 3.53 2.06 -2.00", "Se -0.13 -4.33 -1.98", "Se -3.83 2.08 -1.98", "Se -0.14 2.12 -1.97", "Se 1.75 -1.15 -1.98", "Se -2.00 -1.14 -1.95", "Pt -1.99 1.01 -3.34", "Pt -0.13 -2.20 -3.34", "Pt 1.71 1.00 -3.34"]}, "heaped": {"shape": "three-dimensional", "raised_atoms": 1, "distances_between_neighbours_ang": [2.35, 2.36, 2.37, 2.37, 2.39, 2.4, 2.44, 2.45, 2.51, 2.54], "each_atom's_nearest_in_the_slab_ang": ["Se 3.03", "Se 2.37", "Se 2.37", "Se 2.40", "Se 2.52, Se 2.58, Se 2.75", "Se 2.44, Se 2.78"], "heights_over_the_clean_slab's_highest_atom_but_H_ang": [2.88, 1.92, 1.9, 1.81, 1.51, 1.75], "largest_move_of_a_slab_atom_but_H_ang": 0.16, "bader_charge_e": 0.74, "atoms'_Hirshfeld_moments_muB": [0.0, 0.0, 0.0, 0.0, 0.0, 0.0], "moment_of_the_cell_muB": 0.0, "highest_filled_and_lowest_empty_level_on_the_mesh_from_the_vacuum_eV": [-4.87, -4.5], "binding_within_the_cluster_lifted_off_and_frozen_eV": 12.15, "binding_of_that_frozen_cluster_to_the_slab_eV": 4.42, "distance_to_its_periodic_image_ang": 10.7, "atoms_from_its_middle_ang": ["Cu -0.01 0.11 0.92", "Cu 1.14 -1.73 -0.04", "Cu -1.25 -1.66 -0.06", "Cu 2.04 0.53 -0.15", "Cu 0.09 2.07 -0.45", "Cu -2.01 0.67 -0.21"], "nearest_slab_atoms_ang": ["Se 1.81 -2.91 -1.97", "Se -1.89 -2.91 -1.97", "Se 3.58 0.21 -1.96", "Se -3.64 0.22 -1.96", "Se -0.03 0.18 -2.11", "Se 1.75 3.39 -1.93", "Se -1.82 3.39 -1.94", "Pt -0.04 2.34 -3.38"]}}, "states_in_HSE06+D3(BJ)": {"flat": {"moment_of_the_cell_muB": 0.0, "highest_filled_and_lowest_empty_level_on_the_mesh_from_the_vacuum_eV": [-4.95, -4.32]}, "heaped": {"moment_of_the_cell_muB": 0.0, "highest_filled_and_lowest_empty_level_on_the_mesh_from_the_vacuum_eV": [-4.85, -4.27]}, "clean slab": {"band_edges_from_the_vacuum_on_a_3x3_mesh_through_Gamma_eV": [-6.08, -4.12]}, "D3's_part_of_heaped_less_flat_which_can_jump_with_coordination_eV": -0.03}, "lone_adatom": {"binding_against_the_free_atom_eV": {"r²SCAN+rVV10": 2.13, "PBEsol": 2.16, "rev-vdW-DF2": 1.82, "HSE06+D3(BJ)": 1.76}, "in_r²SCAN+rVV10": {"each_atom's_nearest_in_the_slab_ang": ["Se 2.39, Se 2.40, Se 2.40"], "heights_over_the_clean_slab's_highest_atom_but_H_ang": [1.22], "largest_move_of_a_slab_atom_but_H_ang": 0.08, "bader_charge_e": 0.4, "atoms'_Hirshfeld_moments_muB": [0.0], "moment_of_the_cell_muB": 0.5, "work_function_eV": 4.54}}, "free_atom's_unpaired_electrons": {"r²SCAN+rVV10": 1.0, "PBEsol": 1.0, "rev-vdW-DF2": 1.0, "HSE06+D3(BJ)": 1.0}, "bulk_metal_cohesive_energy_eV": {"r²SCAN+rVV10": 4.14, "PBEsol": 4.08, "rev-vdW-DF2": 3.6}, "clean_slab_in_r²SCAN+rVV10": {"band_edges_from_the_vacuum_on_a_3x3_mesh_through_Gamma_eV": [-5.95, -4.36]}, "other_runs": "Those of the lone adatom, the clean slab and the other references are in this pair's record of two atoms, and each smaller cluster's in its own.", "notes_on_the_results": {"doubts": ["With 3 Cu a reacted structure lies lower in r²SCAN+rVV10, so the intact ones that the energies use are only metastable."]}, "run_times": ["relaxations with a learned potential, and not DFT, 5 runs (54 atoms): 1 to 26 s each on one shared H100.", "search for a cluster's structures on the learned potential PET-MAD-S v1.6.0 (54 atoms): 229 s on 8 vCPUs (Intel Xeon).", "search for a cluster's structures on the learned potential PET-OMat-S v1.0.0 (54 atoms): 217 s on 8 vCPUs (Intel Xeon).", "r²SCAN+rVV10 points of a first look at a cluster, in the DFT code, 10 runs (54 atoms): 124 to 434 s each on 8 vCPUs (AMD EPYC, Intel Xeon).", "r²SCAN+rVV10 points of a first look at a cluster (first steps chosen on PET-MAD-S v1.6.0, corrected to them), in the DFT code, 4 runs (54 atoms): 149 to 483 s each on 8 vCPUs (AMD EPYC, AMD EPYC 9755, Intel Xeon).", "r²SCAN+rVV10 points of a first look at a cluster (first steps chosen on PET-OMat-S v1.0.0, corrected to them), in the DFT code, 7 runs (54 atoms): 149 to 409 s each on 8 vCPUs (AMD EPYC, AMD EPYC 9755, Intel Xeon).", "r²SCAN+rVV10 points that relax a cluster, in the DFT code, 3 runs (54 atoms): 90 to 102 s each on 8 vCPUs (AMD EPYC).", "r²SCAN+rVV10 points that relax a cluster (first steps chosen on PET-MAD-S v1.6.0, corrected to them), in the DFT code, 3 runs (54 atoms): 44 to 204 s each on 8 vCPUs (AMD EPYC, AMD EPYC 9755).", "r²SCAN+rVV10 points that relax a cluster (first steps chosen on PET-OMat-S v1.0.0, corrected to them), in the DFT code (54 atoms): 161 s on 8 vCPUs (Intel Xeon).", "r²SCAN+rVV10 points that relax a cluster, with the search for lower states, in the DFT code (54 atoms): 1,478 s on 16 vCPUs (Intel Xeon).", "r²SCAN+rVV10 points that relax a cluster, with the search for lower states (first steps chosen on PET-MAD-S v1.6.0, corrected to them), in the DFT code, 2 runs (54 atoms): 706 to 932 s each on 16 vCPUs (AMD EPYC, Intel Xeon).", "r²SCAN+rVV10 points that relax a cluster, with the search for lower states (first steps chosen on PET-OMat-S v1.0.0, corrected to them), in the DFT code (54 atoms): 1,135 s on 16 vCPUs (AMD EPYC 9755).", "PBEsol points that relax a cluster, with the search for lower states, in the DFT code (54 atoms): 133 s on 16 vCPUs (AMD EPYC).", "rev-vdW-DF2 points that relax a cluster, with the search for lower states, in the DFT code (54 atoms): 344 s on 16 vCPUs (Intel Xeon).", "HSE06+D3(BJ) single point of a cluster on its slab, with the search for lower states, in the DFT code, 2 runs (54 atoms): 980 to 2,100 s each on 32 vCPUs (AMD EPYC, Intel Xeon).", "r²SCAN+rVV10 single points of a cluster lifted off its slab, with the search for lower states, in the DFT code, 2 runs (6 atoms): 154 to 215 s each on 8 vCPUs (Intel Xeon).", "PBEsol points that relax a cluster, with the search for lower states (first steps chosen on PET-MAD-S v1.6.0, corrected to them), in the DFT code (54 atoms): 576 s on 16 vCPUs (Intel Xeon).", "rev-vdW-DF2 points that relax a cluster, with the search for lower states (first steps chosen on PET-MAD-S v1.6.0, corrected to them), in the DFT code (54 atoms): 282 s on 16 vCPUs (Intel Xeon)."]}